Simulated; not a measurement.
{"material": "Fm-3m Al(111) on R-3 ZnSnF₆(01-12)", "family": "metals on semiconductors and insulators", "design": {"substrate": "ZnSnF6", "film": "Al", "fit": 1}, "method": "One abrupt interface between two stoichiometric slabs in vacuum, at 0 K, with the film strained to the substrate. Indices are on the axes of each space group's standard setting. Each crystal was relaxed beforehand in r²SCAN+rVV10 in VASP. The learned potential PET-MAD ranked its faces and endings, and with D3 chose the arrangement, and but for magnetic metals and some other magnets set the film's thinning and inner displacements and each slab's far face, which DFT holds as they are. r²SCAN+rVV10 in our DFT code (PAW, 480 eV, dipole correction) relaxed up to 6 Å on each side of the interface, and the same atoms of each slab alone, for up to three pairs of endings. The values are those of the pair with the highest work of separation less the cost of its two cuts, which is the potential's less what the bare slabs gain in DFT. Band edges are those of the unstrained bulk crystals in HSE06, plus any spin–orbit shift from r²SCAN in VASP, lined up by the atoms' potentials in each slab's middle, and followed to the interface along any field there.", "check_against_measurements": {"summary": "The barriers were compared with published measurements on 249 pairs, whatever face was measured and with a pair's two barriers related by its measured gap, and were 0.45 eV off for electrons and 0.53 for holes (root mean square), with the largest misses on wide gaps. Their differences between two substrates under one metal beat predicting none, though for electrons only narrowly without the gaps of over 5 eV, but those between two metals on one substrate didn't: they were 0.44 eV off against 0.38, though 70% of those measured at 0.2 eV or more had the right sign. The works were compared with those of 62 pairs, mostly from liquid drops on ceramics or glass and then raised by 28% (the median by which the solid metals' calculated surface energies exceed their liquids' measured surface tensions), and were 0.76 J/m² too high on average, most of all on nitrides, SiC and diamond, and their differences were worse than predicting none (1.04 against 0.54 J/m²). The dipole is unchecked. Where two metals' barriers were calculated to differ by 0.65 eV or more, the measured difference was typically a third of that, so a ranking of metals is the calculation's, and may not hold in real contacts. The 25 electron barriers that were calculated at 0.6 eV or less, with 1.5 eV or more for holes, were 0.5 eV too low on average. About a fifth of the library was added after this comparison: most of its magnets, ordered alloys and semimetals, every crystal of over 24 atoms, and those with Pr, Nd or a noble gas. Eleven electron barriers with those metals, seven of them Cr's, were then 0.77 eV off, or 0.43 without Cr on BN, which was 2.2 eV too low. Three more were stopped unfinished.", "properties": {"electron barrier": {"bar": "missed, with an error in a change of substrate of 0.63 eV, against a bar of 0.40 and 1.31 for predicting no change", "least_change_taken_as_resolved": "0.65 eV"}, "hole barrier": {"bar": "missed, with an error in a change of substrate of 0.80 eV, against a bar of 0.40 and 1.71 for predicting no change", "least_change_taken_as_resolved": "0.8 eV"}}, "failed": {"a barrier's change between two metals on one substrate": "an error of 0.44 eV, against a bar of 0.40 and 0.38 for predicting no change", "work of separation": "an error in a change of 1.04 J/m², against a bar of 0.45 and 0.54 for predicting no change"}}, "warnings": ["Nothing tests whether the two crystals would react, or whether this interface could be grown. Other faces, endings or oxygen contents can give very different values."], "caution": "Some of these results are doubtful; see the notes after them.", "substrate": {"formula": "ZnSnF6", "space_group": "R-3", "lattice_lengths_A": [5.0, 5.0, 13.991], "face": "(01-12)", "cells_in_the_ending": 1, "outer_planes_before_relaxing": "F, F₂ at 1.3 Å, ZnSn at 1.8 Å, F₂ at 2.4 Å", "hse06_gap_eV": 6.33, "r2scan_rvv10_gap_without_spin_orbit_coupling_eV": 4.55, "spin_orbit_coupling_included": true, "bare_ionisation_energy_eV": 11.96, "bare_electron_affinity_eV": 5.64}, "film": {"formula": "Al", "space_group": "Fm-3m", "lattice_lengths_A": [3.978, 3.978, 3.978], "face": "(111)", "cells_in_the_ending": 1, "outer_planes_before_relaxing": "Al, Al at 2.3 Å", "note": "The lattice lengths are the unstrained crystal's, and the bare levels the strained film's.", "bare_work_function_eV": 4.13}, "fit": "4 cells of Al(111) on 1 of ZnSnF₆(01-12), with [1-21] along [2-1-10], in 27.4 Å² and 64 atoms; the film is strained by +2.6% and −2.5% in the plane and +0.2% along its normal", "values": {"electron_barrier_eV": 0.11, "hole_barrier_eV": 6.21, "work_of_separation_J_per_m2": 0.51, "shortest_distance_across_A": 1.85, "interface_dipole_eV": -1.62}, "standard_errors": {"electron_barrier_eV": 0.2, "hole_barrier_eV": 0.2, "interface_dipole_eV": 0.2}, "definitions": {"electron_barrier_eV": "The substrate's conduction edge less the Fermi level.", "hole_barrier_eV": "The Fermi level less the substrate's valence edge.", "work_of_separation_J_per_m2": "The energy to part the interface into two relaxed slabs, with the film still strained.", "shortest_distance_across_A": "The shortest distance between an atom of the substrate and one of the film.", "interface_dipole_eV": "How far joining raises the film's levels against the substrate's, from where a common vacuum level puts them.", "standard_errors": "Rough allowances for tied endings, a field in a slab, charge in r²SCAN's bands or a semimetal's gap on the k-mesh. They aren't statistical, and leave out the method's own error."}, "search": ["the learned potential PET-MAD, with D3's dispersion, relaxed 32 placings, and has a work of separation of 0.83 J/m² for this one", "ZnSnF₆ ends, before relaxing and in one cell of its face, in F, F₂ at 1.3 Å, ZnSn at 1.8 Å, F₂ at 2.4 Å"], "other_endings": [], "bonding": "shortest distance across 1.85 Å (Al–F, the film's atom first); contacts within 1.17 times their covalent radii and 0.7 Å of both atoms' shortest: Al–F 3.6 per nm² at 1.85 Å", "structure": {"cell_A": [[5.0, 0.0, 0.0], [0.0, 5.485, 0.0], [0.0, 0.0, 46.08]], "symbols": "F F F Zn Sn F F F F F F Zn Sn F F F F F F Zn Sn F F F F F F Zn Sn F F F F F F Zn Sn F F F Al Al Al Al Al Al Al Al Al Al Al Al Al Al Al Al Al Al Al Al Al Al Al Al", "substrate_atoms": 40, "positions_from_the_learned_potential_A": [[3.21, 4.76, 6.97], [1.49, 2.9, 8.22], [0.85, 0.16, 8.28], [0.01, 1.8, 8.91], [2.48, 4.57, 8.71], [4.04, 3.46, 9.29], [3.37, 0.79, 9.3], [1.83, 4.37, 10.58], [0.79, 1.62, 10.73], [4.13, 5.19, 11.96], [3.41, 2.42, 11.97], [2.5, 4.13, 12.52], [5.0, 1.39, 12.52], [1.61, 0.37, 13.06], [0.87, 3.08, 13.06], [4.26, 1.16, 14.34], [3.24, 3.89, 14.38], [1.63, 1.98, 15.65], [0.89, 4.69, 15.66], [5.0, 0.93, 16.2], [2.5, 3.67, 16.2], [4.11, 2.65, 16.74], [3.37, 5.36, 16.74], [1.76, 3.44, 18.02], [0.74, 0.69, 18.06], [4.13, 4.26, 19.33], [3.39, 1.48, 19.34], [2.48, 3.21, 19.82], [0.0, 0.46, 19.84], [1.55, 4.87, 20.51], [0.92, 2.09, 20.52], [4.2, 0.24, 21.68], [3.3, 2.95, 21.76], [1.67, 0.94, 23.19], [0.96, 3.71, 23.19], [4.98, 5.41, 23.42], [2.6, 2.65, 23.56], [4.16, 1.57, 24.21], [3.52, 4.31, 24.23], [1.83, 2.49, 25.43], [0.07, 2.51, 39.11], [0.92, 1.15, 36.79], [4.28, 1.16, 34.5], [0.12, 2.53, 32.2], [0.99, 1.17, 29.91], [4.32, 1.17, 27.65], [0.07, 5.26, 39.11], [0.92, 3.89, 36.79], [4.28, 3.9, 34.5], [0.12, 5.27, 32.2], [0.99, 3.88, 29.91], [4.33, 3.9, 27.64], [2.57, 3.89, 39.11], [3.42, 2.52, 36.79], [1.78, 2.53, 34.5], [2.62, 3.9, 32.2], [3.47, 2.52, 29.91], [1.83, 2.53, 27.3], [2.57, 1.14, 39.11], [3.42, 5.26, 36.79], [1.78, 5.27, 34.5], [2.62, 1.16, 32.2], [3.48, 5.27, 29.92], [1.82, 5.27, 27.66]], "relaxed_positions_A": [[3.21, 4.76, 6.97], [1.49, 2.9, 8.22], [0.85, 0.16, 8.28], [0.01, 1.8, 8.91], [2.48, 4.57, 8.71], [4.04, 3.46, 9.29], [3.37, 0.79, 9.3], [1.83, 4.37, 10.58], [0.79, 1.62, 10.73], [4.13, 5.19, 11.96], [3.41, 2.42, 11.97], [2.5, 4.13, 12.52], [5.0, 1.39, 12.52], [1.61, 0.37, 13.06], [0.87, 3.08, 13.06], [4.26, 1.16, 14.34], [3.24, 3.89, 14.38], [1.63, 1.98, 15.65], [0.89, 4.69, 15.66], [5.0, 0.93, 16.2], [2.5, 3.67, 16.2], [4.11, 2.65, 16.74], [3.37, 5.36, 16.74], [1.76, 3.44, 18.02], [0.74, 0.69, 18.06], [4.13, 4.26, 19.33], [3.39, 1.48, 19.34], [2.5, 3.2, 19.88], [-0.0, 0.46, 19.87], [1.58, 4.9, 20.46], [0.9, 2.12, 20.47], [4.22, 0.24, 21.69], [3.28, 2.96, 21.76], [1.67, 0.93, 23.2], [0.94, 3.72, 23.19], [4.98, 5.42, 23.48], [2.59, 2.66, 23.61], [4.17, 1.57, 24.25], [3.51, 4.33, 24.28], [1.77, 2.49, 25.49], [0.07, 2.51, 39.1], [0.92, 1.15, 36.78], [4.28, 1.15, 34.49], [0.12, 2.52, 32.19], [0.99, 1.16, 29.9], [4.33, 1.16, 27.62], [0.07, 5.25, 39.1], [0.92, 3.89, 36.78], [4.28, 3.89, 34.49], [0.12, 5.27, 32.19], [0.99, 3.88, 29.9], [4.33, 3.89, 27.62], [2.57, 3.88, 39.1], [3.42, 2.52, 36.78], [1.78, 2.52, 34.49], [2.62, 3.89, 32.19], [3.45, 2.52, 29.9], [1.84, 2.52, 27.34], [2.57, 1.14, 39.1], [3.42, 5.26, 36.78], [1.78, 5.27, 34.49], [2.62, 1.15, 32.19], [3.49, 5.26, 29.93], [1.85, 5.26, 27.62]], "largest_force_eV_per_A": 0.037}, "notes_on_the_results": {"known_limit": "An outer plane is only partly filled on ZnSnF₆(01-12) (which keeps F of a plane of F₂). Such a face's bare levels may be far from a real surface's, and so may the line-up where the crystals hardly bond. Against measurements of liquid metals on crystals with a gap, this method's works of separation did worse than predicting no change. They are those of ideal, clean faces, and can be many times the measured ones, above all on diamond, SiC and nitrides. Our DFT code often warns that a k-mesh, which is shifted off Γ, lacks the crystal's symmetry. For 107 bulk crystals with that warning, the HSE06 gaps were within 0.1 eV of VASP's. Its effect on the slabs is untested.", "warnings": ["The Fermi level has reached r²SCAN's own conduction band, whose carriers hold it back, so the barriers are less sure. The edges are read just behind the relaxed atoms."]}, "run_times": ["structure search with the learned potential PET-MAD and D3 (64 atoms): 204 s on 16 vCPUs (AMD EPYC).", "r²SCAN+rVV10 potentials and edges of a bulk crystal in our DFT code (8 atoms): 4 s on 16 vCPUs (AMD EPYC).", "HSE06 band edges of a bulk crystal in our DFT code (8 atoms): 13 s on 16 vCPUs (AMD EPYC).", "r²SCAN+rVV10 relaxation of a slab in our DFT code, 3 runs (24 to 64 atoms): 26 to 139 s each on 16 vCPUs (AMD EPYC, Intel Xeon).", "r²SCAN+rVV10 single point of a slab in our DFT code, 3 runs (24 to 64 atoms): 15 to 59 s each on 16 vCPUs (AMD EPYC)."]}